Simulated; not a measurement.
{"material": "P6₃/mmc MoSe₂(0001) on R-3m CdCN₂(01-12)", "family": "junctions of semiconductors and insulators", "design": {"substrate": "CdCN2", "film": "MoSe2", "fit": 1}, "method": "One abrupt interface between two stoichiometric slabs in vacuum, at 0 K, with the film strained to the substrate. Indices are on the axes of each space group's standard setting. Each crystal was relaxed beforehand in r²SCAN+rVV10 in VASP. The learned potential PET-MAD ranked its faces and endings, and with D3 chose the arrangement, and but for magnetic metals and some other magnets set the film's thinning and inner displacements and each slab's far face, which DFT holds as they are. r²SCAN+rVV10 in our DFT code (PAW, 480 eV, dipole correction) relaxed up to 6 Å on each side of the interface, and the same atoms of each slab alone, for up to three pairs of endings. The values are those of the pair with the highest work of separation less the cost of its two cuts, which is the potential's less what the bare slabs gain in DFT. Band edges are those of the unstrained bulk crystals in HSE06, plus any spin–orbit shift from r²SCAN in VASP, lined up by the atoms' potentials in each slab's middle, and followed to the interface along any field there.", "check_against_measurements": {"summary": "The valence offsets were compared with published measurements on 103 pairs, whatever face was measured, and the conduction offsets on 40, many of them derived from measured gaps. They were 0.91 and 0.93 eV off (root mean square). Half of the valence offsets were within 0.38 eV, but 19 missed by over 1 eV, and the worst by 3.9 eV. Sorted afterwards, those with a face that is said to be made neutral by a partly filled plane, or with a warning of a field, did no better than predicting no change, and those with a gap of over 6 eV were about 1.2 eV off. The work and the dipole are unchecked. About a fifth of the library was added after this comparison: most of its magnets, ordered alloys and semimetals, every crystal of over 24 atoms, and those with Pr, Nd or a noble gas.", "properties": {"valence offset": {"bar": "missed, with a mean error in a change of 0.92 eV, against a bar of 0.35 and 1.76 for predicting no change", "least_change_taken_as_resolved": "0.95 eV"}, "conduction offset": {"bar": "missed, with a mean error in a change of 0.70 eV, against a bar of 0.35 and 1.42 for predicting no change", "least_change_taken_as_resolved": "0.95 eV"}}}, "known_limit": "Our DFT code often warns that a k-mesh, which is shifted off Γ, lacks the crystal's symmetry. For 107 bulk crystals with that warning, the HSE06 gaps were within 0.1 eV of VASP's. Its effect on the slabs is untested.", "warnings": ["Nothing tests how far the two crystals would react in time, or whether this interface could be grown. Other faces, endings or oxygen contents can give very different values."], "substrate": {"formula": "CdCN2", "space_group": "R-3m", "lattice_lengths_A": [3.533, 3.533, 14.586], "face": "(01-12)", "cells_in_the_ending": 1, "outer_planes_before_relaxing": "N, CdC at 0.5 Å, N at 1.0 Å, N at 2.8 Å", "on_the_relaxed_bare_face": "each element's outermost atom lies at a depth of 0.0 Å for N, 0.3 Å for C and 0.4 Å for Cd", "hse06_gap_eV": 3.6, "r2scan_rvv10_gap_without_spin_orbit_coupling_eV": 2.73, "spin_orbit_coupling_included": true, "bare_ionisation_energy_eV": 5.71, "bare_electron_affinity_eV": 2.11}, "film": {"formula": "MoSe2", "space_group": "P6_3/mmc", "lattice_lengths_A": [3.31, 3.31, 13.126], "face": "(0001)", "cells_in_the_ending": 1, "outer_planes_before_relaxing": "Se, Mo at 1.7 Å", "on_the_relaxed_bare_face": "each element's outermost atom lies at a depth of 0.0 Å for Se and 1.7 Å for Mo", "note": "The lattice lengths are the unstrained crystal's, and the bare levels the strained film's.", "hse06_gap_eV": 1.4, "r2scan_rvv10_gap_without_spin_orbit_coupling_eV": 1.0, "spin_orbit_coupling_included": true, "bare_ionisation_energy_eV": 5.35, "bare_electron_affinity_eV": 3.95}, "fit": "10 cells of MoSe₂(0001) on 5 of CdCN₂(01-12), with [14-50] along [4-3-11], in 93.1 Å² and 260 atoms; the film is strained by +1.2% and −3.0% in the plane and +0.7% along its normal", "values": {"valence_offset_eV": 0.15, "conduction_offset_eV": -2.04, "work_of_separation_J_per_m2": 0.37, "shortest_distance_across_A": 3.09, "interface_dipole_eV": -0.2, "alignment": "straddling (type I), with the lower conduction edge in MoSe₂ and the higher valence edge in MoSe₂"}, "standard_errors": {}, "definitions": {"valence_offset_eV": "The film's valence edge less the substrate's.", "conduction_offset_eV": "The film's conduction edge less the substrate's.", "work_of_separation_J_per_m2": "The energy to part the interface into two relaxed slabs, with the film still strained.", "shortest_distance_across_A": "The shortest distance between an atom of the substrate and one of the film.", "interface_dipole_eV": "How far joining raises the film's levels against the substrate's, from where a common vacuum level puts them."}, "search": ["the learned potential PET-MAD, with D3's dispersion, relaxed 32 placings, and has a work of separation of 0.36 J/m² for this one", "CdCN₂ ends, before relaxing and in one cell of its face, in N, CdC at 0.5 Å, N at 1.0 Å, N at 2.8 Å", "MoSe₂ ends, before relaxing and in one cell of its face, in Se, Mo at 1.7 Å"], "other_endings": [], "bonding": "shortest distance across 3.09 Å (Se–N, the film's atom first); contacts within 1.17 times their covalent radii and 0.7 Å of both atoms' shortest: none", "structure": {"cell_A": [[-7.066, 5.273, 0.0], [-3.533, -10.545, 0.0], [0.0, 0.0, 57.6]], "symbols": "N Cd C N N Cd C N N Cd C N N Cd C N N Cd C N N Cd C N N Cd C N N Cd C N N Cd C N N Cd C N N Cd C N N Cd C N N Cd C N N Cd C N N Cd C N N Cd C N N Cd C N N Cd C N N Cd C N N Cd C N N Cd C N N Cd C N N Cd C N N Cd C N N Cd C N N Cd C N N Cd C N N Cd C N N Cd C N N Cd C N N Cd C N N Cd C N N Cd C N N Cd C N N Cd C N Se Mo Se Se Mo Se Se Mo Se Se Mo Se Se Mo Se Se Mo Se Se Mo Se Se Mo Se Se Mo Se Se Mo Se Se Mo Se Se Mo Se Se Mo Se Se Mo Se Se Mo Se Se Mo Se Se Mo Se Se Mo Se Se Mo Se Se Mo Se Se Mo Se Se Mo Se Se Mo Se Se Mo Se Se Mo Se Se Mo Se Se Mo Se Se Mo Se Se Mo Se Se Mo Se Se Mo Se Se Mo Se Se Mo Se Se Mo Se Se Mo Se Se Mo Se Se Mo Se Se Mo Se Se Mo Se Se Mo Se", "substrate_atoms": 140, "positions_from_the_learned_potential_A": [[-5.3, -3.39, 7.01], [-7.06, -2.0, 7.41], [-5.3, -4.57, 7.33], [-5.3, -0.49, 7.66], [-3.53, -2.14, 9.77], [-5.3, -0.65, 10.1], [-7.07, -3.29, 10.17], [-7.06, -4.45, 10.58], [-5.3, -0.96, 12.46], [-7.07, -4.73, 12.94], [-5.3, -2.1, 12.94], [-5.3, -3.23, 13.42], [-3.53, -5.05, 15.28], [-5.3, -3.55, 15.76], [-7.07, -0.91, 15.76], [-7.07, -2.05, 16.24], [-5.3, -3.87, 18.11], [-7.07, -2.37, 18.58], [-5.3, -5.0, 18.58], [-5.3, -0.86, 19.06], [-3.53, -2.65, 20.94], [-5.29, -1.18, 21.41], [-7.07, -3.81, 21.35], [-7.08, -4.96, 21.76], [-5.29, -1.37, 23.86], [-7.08, -5.16, 24.14], [-5.3, -2.58, 24.14], [-5.3, -3.77, 24.39], [-5.3, 1.88, 7.01], [-7.06, 3.27, 7.41], [-5.3, 0.7, 7.33], [-8.83, -5.76, 7.66], [-7.07, -7.41, 9.77], [-8.83, -5.92, 10.1], [-7.07, 1.98, 10.17], [-7.06, 0.82, 10.58], [-8.83, -6.24, 12.46], [-7.07, 0.54, 12.94], [-5.3, 3.17, 12.94], [-5.3, 2.04, 13.42], [-3.53, 0.22, 15.28], [-5.3, 1.72, 15.76], [-7.07, 4.36, 15.76], [-7.07, 3.22, 16.24], [-5.3, 1.4, 18.11], [-7.07, 2.91, 18.58], [-5.3, 0.27, 18.58], [-8.83, -6.14, 19.06], [-3.54, 2.62, 20.94], [-8.84, -6.45, 21.42], [-7.06, 1.46, 21.35], [-7.05, 0.31, 21.76], [-5.31, 3.91, 23.85], [-7.05, 0.12, 24.14], [-5.3, 2.71, 24.19], [-5.29, 1.54, 24.52], [-1.76, -3.39, 7.01], [-3.53, -2.0, 7.41], [-1.76, -4.57, 7.33], [-1.76, -0.49, 7.66], [-7.07, 3.13, 9.77], [-1.77, -0.65, 10.1], [-3.53, -3.29, 10.17], [-3.53, -4.45, 10.58], [-1.77, -0.96, 12.46], [-3.53, -4.73, 12.94], [-1.77, -2.1, 12.94], [-1.77, -3.23, 13.42], [-7.07, 0.22, 15.28], [-1.77, -3.55, 15.76], [-3.53, -0.91, 15.76], [-3.53, -2.05, 16.24], [-1.77, -3.87, 18.11], [-3.53, -2.37, 18.58], [-1.77, -5.0, 18.58], [-1.77, -0.86, 19.06], [-7.07, 2.62, 20.94], [-1.77, -1.17, 21.41], [-3.53, -3.81, 21.34], [-3.54, -4.97, 21.74], [-1.75, -1.34, 23.83], [-3.53, -5.16, 24.11], [-1.75, -2.55, 24.09], [-1.75, -3.74, 24.33], [-5.3, -8.67, 7.01], [-7.06, -7.28, 7.41], [-1.76, 0.7, 7.33], [-5.3, -5.76, 7.66], [-3.53, -7.41, 9.77], [-5.3, -5.92, 10.1], [-3.53, 1.98, 10.17], [-3.53, 0.82, 10.58], [-5.3, -6.24, 12.46], [-3.53, 0.54, 12.94], [-5.3, -7.37, 12.94], [-5.3, -8.5, 13.42], [-3.53, -10.33, 15.28], [-5.3, -8.82, 15.76], [-7.07, -6.19, 15.76], [-7.07, -7.32, 16.24], [-5.3, -9.14, 18.11], [-7.07, -7.64, 18.58], [-1.77, 0.27, 18.58], [-5.3, -6.14, 19.06], [-3.53, -7.92, 20.94], [-5.31, -6.46, 21.41], [-3.54, 1.46, 21.36], [-3.54, 0.32, 21.79], [-5.31, -6.66, 23.81], [-3.53, 0.12, 24.17], [-5.31, -7.85, 24.18], [-5.31, -9.01, 24.54], [-8.83, -3.39, 7.01], [-3.53, -7.28, 7.41], [-8.83, -4.57, 7.33], [-8.83, -0.49, 7.66], [-7.07, -2.14, 9.77], [-8.83, -0.65, 10.1], [-3.53, -8.57, 10.17], [-3.53, -9.72, 10.58], [-8.83, -0.96, 12.46], [-3.53, -10.01, 12.94], [-8.83, -2.1, 12.94], [-8.83, -3.23, 13.42], [-7.07, -5.05, 15.28], [-8.83, -3.55, 15.76], [-3.53, -6.19, 15.76], [-3.53, -7.32, 16.24], [-8.83, -3.87, 18.11], [-3.53, -7.64, 18.58], [-8.83, -5.0, 18.58], [-8.83, -0.86, 19.06], [-7.06, -2.65, 20.94], [-8.83, -1.18, 21.41], [-3.53, -9.08, 21.36], [-3.53, -10.23, 21.78], [-8.83, -1.36, 23.83], [-3.54, -10.41, 24.15], [-8.84, -2.55, 24.17], [-8.84, -3.72, 24.49], [-5.3, 1.93, 50.59], [-3.42, 2.27, 48.92], [-5.3, 1.94, 47.26], [-3.41, 2.28, 43.96], [-5.29, 1.95, 42.29], [-3.41, 2.28, 40.62], [-5.29, 1.93, 37.36], [-3.41, 2.27, 35.69], [-5.29, 1.93, 34.02], [-3.41, 2.29, 30.71], [-5.29, 1.96, 29.05], [-3.41, 2.3, 27.39], [-1.41, -2.28, 50.59], [-6.6, 3.33, 48.92], [-1.41, -2.28, 47.26], [-6.59, 3.34, 43.96], [-1.4, -2.27, 42.29], [-6.59, 3.34, 40.62], [-1.41, -2.28, 37.36], [-6.59, 3.33, 35.69], [-1.41, -2.28, 34.02], [-6.58, 3.35, 30.71], [-1.4, -2.26, 29.06], [-6.6, 3.34, 27.38], [-9.54, -5.45, 50.59], [-7.66, -5.11, 48.92], [-9.53, -5.44, 47.26], [-7.65, -5.1, 43.96], [-9.53, -5.43, 42.29], [-7.65, -5.1, 40.62], [-9.53, -5.45, 37.36], [-7.65, -5.11, 35.69], [-9.53, -5.45, 34.02], [-7.65, -5.1, 30.72], [-9.52, -5.43, 29.05], [-7.63, -5.09, 27.39], [-7.06, -3.34, 50.59], [-5.18, -3.0, 48.92], [-7.06, -3.34, 47.26], [-5.18, -2.99, 43.96], [-7.06, -3.33, 42.29], [-5.18, -2.99, 40.62], [-7.06, -3.34, 37.36], [-5.18, -3.0, 35.69], [-7.06, -3.34, 34.02], [-5.18, -2.98, 30.74], [-7.05, -3.32, 29.07], [-5.17, -2.97, 27.44], [-4.59, -1.23, 50.59], [-2.71, -0.89, 48.92], [-4.59, -1.23, 47.26], [-2.7, -0.88, 43.96], [-4.58, -1.22, 42.29], [-2.7, -0.88, 40.62], [-4.59, -1.23, 37.36], [-2.71, -0.89, 35.69], [-4.59, -1.23, 34.02], [-2.69, -0.86, 30.72], [-4.58, -1.2, 29.08], [-2.72, -0.87, 27.39], [-2.12, 0.88, 50.59], [-3.77, -9.33, 48.92], [-2.12, 0.88, 47.26], [-3.76, -9.31, 43.96], [-2.11, 0.89, 42.29], [-3.76, -9.32, 40.62], [-2.11, 0.88, 37.36], [-3.77, -9.33, 35.69], [-2.11, 0.88, 34.02], [-3.76, -9.32, 30.71], [-2.11, 0.9, 29.04], [-3.75, -9.31, 27.4], [-3.18, -7.56, 50.59], [-8.36, -1.95, 48.92], [-3.18, -7.55, 47.26], [-8.36, -1.93, 43.96], [-3.17, -7.54, 42.29], [-8.36, -1.93, 40.62], [-3.17, -7.56, 37.36], [-8.36, -1.95, 35.69], [-3.17, -7.56, 34.02], [-8.36, -1.94, 30.74], [-3.16, -7.54, 29.06], [-8.34, -1.92, 27.41], [-7.77, -0.17, 50.59], [-5.89, 0.16, 48.92], [-7.77, -0.17, 47.26], [-5.88, 0.18, 43.96], [-7.76, -0.16, 42.29], [-5.88, 0.18, 40.62], [-7.76, -0.18, 37.36], [-5.89, 0.16, 35.69], [-7.77, -0.17, 34.02], [-5.88, 0.2, 30.74], [-7.76, -0.16, 29.09], [-5.9, 0.17, 27.41], [-6.36, -6.5, 50.59], [-4.48, -6.16, 48.92], [-6.36, -6.5, 47.26], [-4.47, -6.15, 43.96], [-6.35, -6.49, 42.29], [-4.47, -6.15, 40.62], [-6.35, -6.5, 37.36], [-4.47, -6.16, 35.69], [-6.35, -6.5, 34.02], [-4.47, -6.16, 30.73], [-6.34, -6.48, 29.05], [-4.45, -6.13, 27.39], [-3.88, -4.39, 50.59], [-2.0, -4.05, 48.92], [-3.88, -4.39, 47.26], [-2.0, -4.04, 43.96], [-3.88, -4.38, 42.29], [-2.0, -4.04, 40.62], [-3.88, -4.39, 37.36], [-2.0, -4.05, 35.69], [-3.88, -4.39, 34.02], [-1.99, -4.03, 30.74], [-3.88, -4.37, 29.09], [-2.0, -4.05, 27.44]], "relaxed_positions_A": [[-5.3, -3.39, 7.01], [-7.06, -2.0, 7.41], [-5.3, -4.57, 7.33], [-5.3, -0.49, 7.66], [-3.53, -2.14, 9.77], [-5.3, -0.65, 10.1], [-7.07, -3.29, 10.17], [-7.06, -4.45, 10.58], [-5.3, -0.96, 12.46], [-7.07, -4.73, 12.94], [-5.3, -2.1, 12.94], [-5.3, -3.23, 13.42], [-3.53, -5.05, 15.28], [-5.3, -3.55, 15.76], [-7.07, -0.91, 15.76], [-7.07, -2.05, 16.24], [-5.3, -3.87, 18.11], [-7.07, -2.37, 18.58], [-5.3, -5.0, 18.58], [-5.3, -0.86, 19.06], [-3.53, -2.65, 20.94], [-5.29, -1.18, 21.41], [-7.07, -3.81, 21.37], [-7.08, -4.96, 21.79], [-5.29, -1.38, 23.85], [-7.08, -5.16, 24.15], [-5.3, -2.58, 24.13], [-5.3, -3.77, 24.4], [-5.3, 1.88, 7.01], [-7.06, 3.27, 7.41], [-5.3, 0.7, 7.33], [-8.83, -5.76, 7.66], [-7.07, -7.41, 9.77], [-8.83, -5.92, 10.1], [-7.07, 1.98, 10.17], [-7.06, 0.82, 10.58], [-8.83, -6.24, 12.46], [-7.07, 0.54, 12.94], [-5.3, 3.17, 12.94], [-5.3, 2.04, 13.42], [-3.53, 0.22, 15.28], [-5.3, 1.72, 15.76], [-7.07, 4.36, 15.76], [-7.07, 3.22, 16.24], [-5.3, 1.4, 18.11], [-7.07, 2.91, 18.58], [-5.3, 0.27, 18.58], [-8.83, -6.14, 19.06], [-3.54, 2.61, 20.94], [-8.84, -6.45, 21.41], [-7.06, 1.46, 21.36], [-7.05, 0.31, 21.78], [-5.31, 3.9, 23.83], [-7.05, 0.12, 24.12], [-5.3, 2.71, 24.18], [-5.29, 1.54, 24.51], [-1.76, -3.39, 7.01], [-3.53, -2.0, 7.41], [-1.76, -4.57, 7.33], [-1.76, -0.49, 7.66], [-7.07, 3.13, 9.77], [-1.77, -0.65, 10.1], [-3.53, -3.29, 10.17], [-3.53, -4.45, 10.58], [-1.77, -0.96, 12.46], [-3.53, -4.73, 12.94], [-1.77, -2.1, 12.94], [-1.77, -3.23, 13.42], [-7.07, 0.22, 15.28], [-1.77, -3.55, 15.76], [-3.53, -0.91, 15.76], [-3.53, -2.05, 16.24], [-1.77, -3.87, 18.11], [-3.53, -2.37, 18.58], [-1.77, -5.0, 18.58], [-1.77, -0.86, 19.06], [-7.07, 2.61, 20.94], [-1.77, -1.16, 21.4], [-3.53, -3.81, 21.35], [-3.53, -4.97, 21.76], [-1.76, -1.35, 23.8], [-3.53, -5.17, 24.1], [-1.75, -2.55, 24.1], [-1.75, -3.74, 24.36], [-5.3, -8.67, 7.01], [-7.06, -7.28, 7.41], [-1.76, 0.7, 7.33], [-5.3, -5.76, 7.66], [-3.53, -7.41, 9.77], [-5.3, -5.92, 10.1], [-3.53, 1.98, 10.17], [-3.53, 0.82, 10.58], [-5.3, -6.24, 12.46], [-3.53, 0.54, 12.94], [-5.3, -7.37, 12.94], [-5.3, -8.5, 13.42], [-3.53, -10.33, 15.28], [-5.3, -8.82, 15.76], [-7.07, -6.19, 15.76], [-7.07, -7.32, 16.24], [-5.3, -9.14, 18.11], [-7.07, -7.64, 18.58], [-1.77, 0.27, 18.58], [-5.3, -6.14, 19.06], [-3.53, -7.93, 20.93], [-5.31, -6.45, 21.4], [-3.54, 1.46, 21.37], [-3.54, 0.32, 21.8], [-5.31, -6.66, 23.8], [-3.53, 0.12, 24.16], [-5.31, -7.85, 24.17], [-5.31, -9.01, 24.52], [-8.83, -3.39, 7.01], [-3.53, -7.28, 7.41], [-8.83, -4.57, 7.33], [-8.83, -0.49, 7.66], [-7.07, -2.14, 9.77], [-8.83, -0.65, 10.1], [-3.53, -8.57, 10.17], [-3.53, -9.72, 10.58], [-8.83, -0.96, 12.46], [-3.53, -10.01, 12.94], [-8.83, -2.1, 12.94], [-8.83, -3.23, 13.42], [-7.07, -5.05, 15.28], [-8.83, -3.55, 15.76], [-3.53, -6.19, 15.76], [-3.53, -7.32, 16.24], [-8.83, -3.87, 18.11], [-3.53, -7.64, 18.58], [-8.83, -5.0, 18.58], [-8.83, -0.86, 19.06], [-7.06, -2.66, 20.94], [-8.83, -1.18, 21.4], [-3.53, -9.08, 21.36], [-3.53, -10.23, 21.8], [-8.83, -1.37, 23.82], [-3.54, -10.41, 24.15], [-8.84, -2.56, 24.17], [-8.85, -3.73, 24.51], [-5.27, 1.99, 50.58], [-3.39, 2.33, 48.91], [-5.27, 2.0, 47.25], [-3.38, 2.34, 43.95], [-5.26, 2.01, 42.28], [-3.38, 2.34, 40.61], [-5.26, 1.99, 37.35], [-3.39, 2.33, 35.68], [-5.27, 1.99, 34.01], [-3.41, 2.29, 30.71], [-5.29, 1.96, 29.05], [-3.42, 2.29, 27.38], [-1.38, -2.23, 50.58], [-6.57, 3.39, 48.91], [-1.38, -2.22, 47.25], [-6.56, 3.4, 43.95], [-1.38, -2.21, 42.28], [-6.56, 3.4, 40.61], [-1.38, -2.23, 37.35], [-6.57, 3.39, 35.68], [-1.38, -2.23, 34.01], [-6.59, 3.35, 30.72], [-1.4, -2.26, 29.06], [-6.6, 3.34, 27.37], [-9.51, -5.39, 50.58], [-7.63, -5.05, 48.91], [-9.51, -5.39, 47.25], [-7.62, -5.04, 43.95], [-9.5, -5.38, 42.28], [-7.62, -5.04, 40.61], [-9.5, -5.39, 37.35], [-7.62, -5.05, 35.68], [-9.5, -5.39, 34.01], [-7.65, -5.1, 30.72], [-9.52, -5.43, 29.04], [-7.63, -5.09, 27.39], [-7.03, -3.28, 50.58], [-5.16, -2.94, 48.91], [-7.03, -3.28, 47.25], [-5.15, -2.93, 43.95], [-7.03, -3.27, 42.28], [-5.15, -2.93, 40.61], [-7.03, -3.28, 37.35], [-5.15, -2.94, 35.68], [-7.03, -3.28, 34.01], [-5.18, -2.98, 30.75], [-7.05, -3.32, 29.07], [-5.17, -2.97, 27.43], [-4.56, -1.17, 50.58], [-2.68, -0.83, 48.91], [-4.56, -1.17, 47.25], [-2.68, -0.82, 43.95], [-4.56, -1.16, 42.28], [-2.68, -0.82, 40.61], [-4.56, -1.17, 37.35], [-2.68, -0.83, 35.68], [-4.56, -1.17, 34.01], [-2.69, -0.86, 30.72], [-4.58, -1.2, 29.08], [-2.72, -0.87, 27.39], [-2.09, 0.94, 50.58], [-3.74, -9.27, 48.91], [-2.09, 0.94, 47.25], [-3.74, -9.26, 43.95], [-2.08, 0.95, 42.28], [-3.74, -9.26, 40.61], [-2.08, 0.94, 37.35], [-3.74, -9.27, 35.68], [-2.09, 0.94, 34.01], [-3.76, -9.32, 30.71], [-2.11, 0.9, 29.04], [-3.76, -9.31, 27.39], [-3.15, -7.5, 50.58], [-8.33, -1.89, 48.91], [-3.15, -7.5, 47.25], [-8.33, -1.87, 43.95], [-3.14, -7.48, 42.28], [-8.33, -1.88, 40.61], [-3.14, -7.5, 37.35], [-8.33, -1.89, 35.68], [-3.15, -7.5, 34.01], [-8.36, -1.94, 30.74], [-3.16, -7.54, 29.05], [-8.34, -1.92, 27.4], [-7.74, -0.12, 50.58], [-5.86, 0.22, 48.91], [-7.74, -0.11, 47.25], [-5.86, 0.23, 43.95], [-7.73, -0.1, 42.28], [-5.86, 0.23, 40.61], [-7.74, -0.12, 37.35], [-5.86, 0.22, 35.68], [-7.74, -0.12, 34.01], [-5.88, 0.19, 30.74], [-7.76, -0.16, 29.09], [-5.9, 0.17, 27.41], [-6.33, -6.44, 50.58], [-4.45, -6.11, 48.91], [-6.33, -6.44, 47.25], [-4.44, -6.09, 43.95], [-6.32, -6.43, 42.28], [-4.44, -6.09, 40.61], [-6.32, -6.44, 37.35], [-4.45, -6.11, 35.68], [-6.33, -6.44, 34.01], [-4.47, -6.16, 30.73], [-6.34, -6.49, 29.05], [-4.45, -6.14, 27.39], [-3.85, -4.33, 50.58], [-1.98, -4.0, 48.91], [-3.85, -4.33, 47.25], [-1.97, -3.98, 43.95], [-3.85, -4.32, 42.28], [-1.97, -3.98, 40.61], [-3.85, -4.33, 37.35], [-1.97, -4.0, 35.68], [-3.85, -4.33, 34.01], [-2.0, -4.03, 30.74], [-3.88, -4.37, 29.08], [-2.0, -4.05, 27.43]], "largest_force_eV_per_A": 0.038}, "run_times": ["structure search with the learned potential PET-MAD and D3 (260 atoms): 763 s on 16 vCPUs (AMD EPYC).", "r²SCAN+rVV10 potentials and edges of a bulk crystal in our DFT code, 2 runs (4 to 6 atoms): 4 to 5 s each on 16 vCPUs (AMD EPYC).", "HSE06 band edges of a bulk crystal in our DFT code, 2 runs (4 to 6 atoms): 6 to 9 s each on 16 vCPUs (AMD EPYC).", "r²SCAN+rVV10 relaxation of a slab in our DFT code, 3 runs (120 to 260 atoms): 56 to 1,816 s each on 16 vCPUs (AMD EPYC, Intel Xeon).", "r²SCAN+rVV10 single point of a slab in our DFT code, 3 runs (120 to 260 atoms): 143 to 704 s each on 16 vCPUs (Intel Xeon)."]}